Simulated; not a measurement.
{"subject": "a clean grain boundary", "material": "RhAl (CsCl type)", "boundary": "Σ21 (541)[-111] symmetric tilt boundary", "method": "Plane-wave PAW DFT in our DFT code, at 0 K, without vibrations or spin–orbit coupling. The cell is a periodic bicrystal of 104 atoms, with two equivalent boundaries about 12 Å apart. r²SCAN relaxed its atoms (to 0.01 eV/Å, from a shaken start in place of the program's test for saddles) and its third vector, with the other two held at r²SCAN's bulk lattice. The boundary's energy is the bicrystal's excess over the perfect crystal, on the same k-points in the plane. The work of separation is the energy to part one boundary into two faces in the same repeat, so it has no plastic work and no larger reconstruction. The faces are as the cut leaves them, and may keep part of the boundary. r²SCAN relaxed the faces on a coarser mesh, and their energy is on the bicrystal's. The values in PBEsol and RPBE are single points on r²SCAN's structures, scaled evenly to each method's own bulk volume. The bicrystal's mesh has 56 k-points, a Gaussian smearing of 0.15 eV is extrapolated to none, and the smooth cutoff's middle is 450 eV in r²SCAN, 450 eV in PBEsol and 450 eV in RPBE. The search for lower electronic states was on for these energies.", "search": "Potentials only proposed the structures. 815 trials, many with annealing, varied the grains' slide and the boundary's number of atoms, in repeats of up to 2 coincidence cells, at the crystal's own composition. Most ran on the learned potential NEP89, and the learned potential PET-MAD ranked the best. The first two searches, which were independent, ended on the same energy. r²SCAN relaxed 4 candidates, and this is the lowest that ended soundly, or the simplest within 0.003 J/m² plus 0.7% of it. The cut is the weakest that the potential found among 94 flat and wavy ones.", "lab_check": "Our energies of conducting compounds' boundaries have no lab check, as we found no usable measurement.", "our_tests": "These are of samples from all our crystals. Of 62 boundaries searched again, about three times as long and from other seeds, 4 fell by 3 to 5% in energy and no other by over 1%. In 30, grains 1.7 times as thick changed the energy by 1.3% on average (at most 6.5%), and the excess volume by 0.03 Å (10% of its mean). Relaxing 13 again, with no symmetry and the program's own tolerances and test for saddles, left 12 within 0.5%, while one grain of the other transformed. On six, VASP's r²SCAN was within 3% of our DFT code's in the work of separation, and in the energy within 4%, or 0.003 J/m² for a twin of 0.02.", "doubts": ["Its work of separation is an upper bound, as a larger repeat or a further search may find a weaker cut."], "geometry": {"relation": "The upper grain is the lower one turned by 180° about the boundary's normal.", "disorientation_deg": 21.8, "lower_grain's_directions": {"x": "[-111]", "y": "[1-23]"}, "r²SCAN_lattice_constants_A": [2.979, 2.979, 2.979], "in_series": ["symmetric tilt about [-111], at 21.8° (the tilt angle, which is 0° on (110))"]}, "boundary_energy_J_m2": {"r²SCAN": 1.472, "PBEsol": 1.42, "RPBE": 1.234}, "work_of_separation_J_m2": {"r²SCAN": 2.87, "PBEsol": 3.06, "RPBE": 2.32}, "agreement": "The methods agree on the sign of the boundary's energy, and span 16% of r²SCAN's value. The methods agree on the sign of the work of separation, and span 26% of r²SCAN's value.", "r²SCAN_form": {"about": "A bond joins unlike atoms within 3.22 Å, so any between like atoms go uncounted. An atom is disturbed if its nearest shells, of twelve or more atoms, lie, as a root mean square, over a tenth of the shortest bond from their places in either grain. A hole's radius is the distance from its middle to the nearest nucleus. Counts are for one boundary.", "excess_volume_A3_per_A2": 0.34, "repeat_in_coincidence_cells": 1, "repeat's_area_A2": 57.5, "the_boundary's_plane_is": "no mirror or glide plane", "disturbed_atoms_per_nm2": 38.3, "net_bonds_missing_per_nm2": 15.7, "bonds_cut_in_separation_per_nm2": 22.6, "shortest_distances_A": {"bicrystal": {"Al–Al": 2.69, "Al–Rh": 2.39, "Rh–Rh": 2.78}, "bulk": {"Al–Al": 2.98, "Al–Rh": 2.58, "Rh–Rh": 2.98}}, "roomiest_hole's_radius_A": {"bicrystal": 2.05, "bulk": 1.67}}, "r²SCAN_sites": {"about": "The 12 most disturbed of the boundary's unlike sites, and then the bulk's.", "columns": ["element", "height_over_the_boundary_A", "in_each_repeat", "bonds", "shortest_bond_A", "mean_bond_A", "voronoi_volume_A3", "bader_charge_e"], "rows": [["Rh", 0.24, 1, 6, 2.39, 2.59, 15.0, -1.91], ["Al", 0.26, 1, 5, 2.43, 2.54, 14.8, 1.9], ["Al", 1.02, 1, 7, 2.42, 2.56, 13.6, 2.07], ["Rh", 1.14, 1, 7, 2.41, 2.52, 13.4, -2.37], ["Al", -1.92, 1, 7, 2.39, 2.53, 13.1, 2.06], ["Rh", -1.92, 1, 7, 2.43, 2.52, 13.0, -2.62], ["Rh", 2.18, 1, 7, 2.54, 2.58, 14.4, -2.26], ["Rh", -0.66, 1, 7, 2.4, 2.49, 12.7, -2.55], ["Al", 2.01, 1, 7, 2.48, 2.63, 15.0, 1.96], ["Al", -0.76, 1, 7, 2.57, 2.75, 16.2, 1.82], ["Al", -0.64, 1, 7, 2.41, 2.51, 12.8, 2.1], ["Rh", -1.17, 1, 7, 2.51, 2.64, 15.3, -1.79], ["Rh", "bulk", null, 8, 2.58, 2.58, 13.2, -2.15], ["Al", "bulk", null, 8, 2.58, 2.58, 13.2, 2.15]]}, "r²SCAN_other_forms": [{"repeat_in_coincidence_cells": 1, "boundary_energy_J_m2": 1.565, "excess_volume_A3_per_A2": 0.43}, {"repeat_in_coincidence_cells": 1, "boundary_energy_J_m2": 1.577, "excess_volume_A3_per_A2": 0.37}], "r²SCAN_structure": {"about": "The relaxed bicrystal, in Cartesian Å. One boundary lies at z = 12.29, and the other at about 0.", "cell": [[5.159, 0.0, 0.0], [0.0, 11.145, 0.0], [0.0, 0.0, 24.57]], "atoms": ["Rh 0.03 1.78 0.24", "Al 2.63 1.85 0.26", "Al 0.87 3.98 1.02", "Rh 3.45 4.06 1.14", "Al 2.64 6.55 1.37", "Rh 0.04 6.59 1.38", "Al 4.36 9.10 1.42", "Rh 1.78 9.01 1.53", "Al 0.90 0.26 2.01", "Rh 3.46 0.29 2.18", "Al 2.51 2.57 2.86", "Rh 5.10 2.60 2.90", "Al 4.31 5.01 3.24", "Rh 1.71 5.02 3.25", "Al 0.90 7.44 3.57", "Rh 3.46 7.42 3.59", "Al 2.60 9.80 3.92", "Rh 0.04 9.78 3.96", "Al 4.27 0.97 4.54", "Rh 1.70 0.98 4.57", "Al 0.83 3.41 5.05", "Rh 3.40 3.42 5.09", "Al 2.59 5.82 5.49", "Rh 0.00 5.82 5.49", "Al 4.31 8.21 5.86", "Rh 1.74 8.20 5.87", "Rh 3.44 10.56 6.34", "Al 0.85 10.56 6.35", "Al 2.55 1.81 6.85", "Rh 5.12 1.81 6.86", "Rh 1.68 4.19 7.31", "Al 4.26 4.18 7.32", "Rh 3.45 6.61 7.75", "Al 0.87 6.62 7.78", "Rh 5.15 8.98 8.15", "Al 2.57 8.99 8.18", "Rh 1.69 0.26 8.62", "Al 4.29 0.27 8.68", "Rh 3.38 2.59 9.20", "Al 0.80 2.55 9.26", "Al 2.51 4.95 9.52", "Rh 5.13 4.96 9.52", "Rh 1.72 7.43 10.04", "Al 4.31 7.56 10.25", "Rh 3.39 9.89 10.36", "Al 0.86 9.85 10.37", "Rh 5.06 0.97 11.11", "Al 2.50 0.86 11.53", "Rh 1.66 3.29 11.55", "Al 4.24 3.30 11.56", "Rh 3.40 5.68 11.62", "Al 0.82 5.72 11.65", "Rh 5.13 9.37 12.53", "Al 2.53 9.29 12.55", "Al 4.29 7.17 13.31", "Rh 1.71 7.08 13.42", "Al 2.52 4.59 13.65", "Rh 5.12 4.55 13.67", "Al 0.80 2.04 13.70", "Rh 3.38 2.14 13.82", "Al 4.26 10.89 14.29", "Rh 1.70 10.86 14.47", "Al 2.64 8.57 15.14", "Rh 0.06 8.55 15.18", "Al 0.85 6.14 15.53", "Rh 3.45 6.13 15.53", "Al 4.26 3.70 15.85", "Rh 1.69 3.72 15.87", "Al 2.56 1.35 16.20", "Rh 5.12 1.37 16.24", "Al 0.89 10.17 16.82", "Rh 3.46 10.16 16.86", "Al 4.33 7.74 17.34", "Rh 1.76 7.73 17.37", "Al 2.57 5.32 17.77", "Rh 5.16 5.32 17.77", "Al 0.84 2.94 18.14", "Rh 3.42 2.94 18.15", "Rh 1.72 0.59 18.62", "Al 4.31 0.59 18.64", "Al 2.61 9.33 19.14", "Rh 0.04 9.33 19.14", "Rh 3.48 6.95 19.59", "Al 0.90 6.96 19.61", "Rh 1.71 4.54 20.04", "Al 4.29 4.53 20.07", "Rh 0.00 2.17 20.43", "Al 2.59 2.16 20.47", "Rh 3.47 10.88 20.91", "Al 0.87 10.87 20.97", "Rh 1.78 8.55 21.48", "Al 4.36 8.59 21.54", "Al 2.65 6.19 21.80", "Rh 0.03 6.19 21.81", "Rh 3.44 3.71 22.32", "Al 0.84 3.58 22.54", "Rh 1.76 1.25 22.65", "Al 4.30 1.29 22.65", "Rh 0.10 10.17 23.40", "Al 2.66 10.28 23.81", "Rh 3.50 7.85 23.83", "Al 0.92 7.84 23.85", "Rh 1.76 5.47 23.91", "Al 4.34 5.43 23.93"]}, "run_times": ["search for the boundary's low forms, on the learned potential NEP89 (in LAMMPS) and the learned potential PET-MAD, 2 runs: 539 to 1,183 s each on 16 vCPUs (AMD EPYC).", "r²SCAN relaxation of the bulk, in our DFT code (2 atoms): 17 s on 16 vCPUs (AMD EPYC).", "r²SCAN relaxation of one form of the boundary, with single points of it and of the perfect crystal, in our DFT code, 3 runs (104 atoms): 336 to 439 s each on 16 vCPUs (AMD EPYC, Intel Xeon).", "r²SCAN relaxation of one form of the boundary, with single points of it and of the perfect crystal, in our DFT code (212 atoms): 798 s on 32 vCPUs (Intel Xeon).", "r²SCAN single points of the bicrystal and the perfect crystal, in our DFT code, 3 runs (104 atoms): 687 to 837 s each on 32 vCPUs (Intel Xeon).", "search for the weakest cut, on the learned potential PET-MAD (104 atoms): 84 s on 16 vCPUs (AMD EPYC).", "r²SCAN relaxation and single point of the cleaved cell, in our DFT code (104 atoms): 701 s on 32 vCPUs (AMD EPYC).", "PBEsol relaxation of the bulk, in our DFT code (2 atoms): 13 s on 16 vCPUs (AMD EPYC).", "PBEsol single points of the bicrystal and the perfect crystal, in our DFT code (104 atoms): 418 s on 16 vCPUs (AMD EPYC).", "PBEsol single point of the cleaved cell, in our DFT code (104 atoms): 289 s on 32 vCPUs (AMD EPYC).", "RPBE relaxation of the bulk, in our DFT code (2 atoms): 14 s on 16 vCPUs (AMD EPYC).", "RPBE single points of the bicrystal and the perfect crystal, in our DFT code (104 atoms): 430 s on 16 vCPUs (AMD EPYC).", "RPBE single point of the cleaved cell, in our DFT code (104 atoms): 286 s on 32 vCPUs (AMD EPYC)."]}